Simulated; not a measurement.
{"material": "amorphous Si₇₀Y₂₅Sr₅ oxide", "family": "silicate, aluminate and oxynitride glasses", "design": {"Al": 0, "Mg": 0, "Sr": 5, "La": 0, "Y": 25, "Sc": 0, "Ta": 0, "Ti": 0, "nitrogen": 0}, "nominal_atomic_percent": {"Si": 24.78, "Y": 8.85, "Sr": 1.77, "O": 64.6}, "method": "One small cell of this glass, which a learned potential quenched from the melt. r²SCAN in the DFT code relaxed the atoms without spin, in a cell whose volume the potential had set, and HSE06 was run on the result. A gap lies between a cell's highest filled and lowest empty levels at Γ, so tail and defect states count. The formation energy is from the elements' crystals and O₂ and N₂ molecules, with no correction. The quench is many orders of magnitude faster than any real melt's, and the glass has no hydrogen or pores, so a deposited film may be denser or lighter. This composition may crystallise or unmix when it is really melted.", "check_against_measurements": "None of these values has been checked against measurements.", "atoms_in_the_cell": {"O": 53, "Si": 20, "Sr": 1, "Y": 8}, "shows_crystalline_order": false, "formation_energy_ev_per_atom": -3.175, "r2scan_gap_ev": 4.772, "hse06_gap_ev": 5.859, "relaxation": {"converged": true, "steps": 7, "energy_change_ev": -0.086, "largest_force_left_ev_per_angstrom": 0.042}, "structure_from_the_learned_potential": {"cubic_cell_side_angstrom": 10.541, "positions_angstrom": {"O": [[4.757, 10.159, 10.54], [4.42, 3.769, 5.551], [3.781, 9.797, 7.461], [0.375, 8.566, 4.803], [3.633, 0.052, 2.797], [5.997, 1.133, 6.971], [9.334, 8.401, 6.88], [6.82, 4.257, 4.89], [7.412, 6.5, 6.488], [9.73, 2.576, 6.616], [5.55, 10.313, 4.816], [9.965, 1.813, 4.054], [1.413, 6.1, 0.788], [2.727, 2.001, 4.454], [1.854, 4.012, 5.961], [6.866, 9.127, 6.703], [8.06, 1.312, 8.537], [7.71, 7.594, 8.764], [1.168, 1.962, 1.634], [4.99, 3.761, 2.857], [1.907, 8.207, 2.819], [4.952, 5.963, 4.396], [3.774, 6.339, 2.012], [2.972, 8.596, 5.194], [5.047, 1.95, 1.031], [9.017, 9.503, 9.771], [8.045, 0.671, 5.489], [7.014, 5.15, 0.122], [6.499, 6.408, 2.349], [4.555, 5.304, 8.796], [8.312, 7.38, 0.793], [10.238, 7.082, 9.587], [9.9, 1.263, 10.435], [3.273, 4.135, 0.641], [4.852, 8.336, 3.087], [3.441, 7.56, 9.924], [1.718, 6.343, 4.914], [0.012, 0.162, 6.111], [5.536, 2.336, 9.079], [1.386, 8.675, 7.24], [7.025, 3.677, 7.507], [1.796, 1.66, 9.518], [7.323, 0.704, 0.321], [1.924, 5.699, 8.771], [1.472, 10.15, 0.666], [10.197, 4.718, 4.488], [6.161, 10.42, 2.317], [0.063, 4.331, 9.788], [3.634, 7.116, 7.288], [1.91, 4.394, 2.76], [2.946, 2.255, 7.211], [8.831, 5.023, 2.037], [10.52, 5.316, 6.914]], "Si": [[0.957, 1.078, 0.252], [5.372, 4.318, 4.266], [3.021, 2.88, 5.742], [8.57, 0.517, 9.884], [5.016, 9.956, 3.351], [8.845, 7.879, 9.902], [3.386, 6.448, 8.809], [5.802, 0.527, 0.863], [2.577, 5.26, 1.577], [6.639, 0.016, 5.976], [0.801, 5.177, 5.525], [1.787, 7.828, 4.342], [5.065, 6.749, 2.952], [6.748, 2.166, 8.02], [7.722, 5.927, 1.326], [0.116, 9.089, 6.328], [2.991, 8.59, 6.836], [0.675, 5.806, 9.879], [9.537, 1.358, 5.549], [7.826, 7.909, 7.18]], "Sr": [[1.203, 0.136, 3.473]], "Y": [[3.118, 8.785, 1.08], [10.336, 3.629, 2.608], [3.318, 2.435, 2.341], [5.326, 3.957, 10.539], [8.59, 4.505, 6.094], [3.824, 0.896, 8.736], [0.895, 3.298, 8.059], [5.541, 5.404, 6.858]]}}, "structure_relaxed_by_dft": {"cubic_cell_side_angstrom": 10.541, "positions_angstrom": {"O": [[4.722, 10.185, 10.539], [4.421, 3.783, 5.551], [3.794, 9.75, 7.476], [0.388, 8.614, 4.809], [3.631, 0.041, 2.792], [6.011, 1.148, 6.928], [9.331, 8.397, 6.849], [6.819, 4.268, 4.886], [7.386, 6.522, 6.495], [9.709, 2.597, 6.626], [5.57, 10.29, 4.801], [9.988, 1.799, 4.088], [1.416, 6.086, 0.797], [2.741, 2.012, 4.454], [1.839, 4.02, 5.967], [6.863, 9.139, 6.739], [8.058, 1.298, 8.527], [7.75, 7.587, 8.767], [1.151, 1.972, 1.631], [4.984, 3.78, 2.856], [1.898, 8.224, 2.818], [4.945, 5.965, 4.389], [3.786, 6.327, 1.992], [2.974, 8.579, 5.198], [5.062, 1.953, 1.057], [9.028, 9.512, 9.788], [8.077, 0.637, 5.487], [7.028, 5.124, 0.128], [6.505, 6.385, 2.351], [4.553, 5.282, 8.782], [8.319, 7.377, 0.796], [10.271, 7.117, 9.614], [9.89, 1.277, 10.438], [3.27, 4.127, 0.638], [4.846, 8.328, 3.063], [3.444, 7.545, 9.9], [1.694, 6.352, 4.897], [0.02, 0.178, 6.178], [5.534, 2.27, 9.082], [1.393, 8.663, 7.247], [7.016, 3.669, 7.521], [1.779, 1.702, 9.517], [7.3, 0.701, 0.303], [1.925, 5.68, 8.79], [1.49, 10.175, 0.623], [10.178, 4.699, 4.508], [6.16, 10.4, 2.301], [0.024, 4.365, 9.768], [3.624, 7.08, 7.276], [1.925, 4.392, 2.77], [2.949, 2.27, 7.214], [8.847, 5.02, 2.03], [10.507, 5.349, 6.904]], "Si": [[0.952, 1.105, 0.246], [5.369, 4.33, 4.261], [3.018, 2.896, 5.738], [8.564, 0.524, 9.887], [5.015, 9.941, 3.332], [8.866, 7.889, 9.917], [3.385, 6.425, 8.805], [5.787, 0.524, 0.862], [2.583, 5.249, 1.575], [6.657, 0.009, 5.964], [0.789, 5.183, 5.523], [1.776, 7.848, 4.337], [5.069, 6.734, 2.941], [6.738, 2.15, 8.016], [7.732, 5.918, 1.321], [0.12, 9.102, 6.345], [2.994, 8.566, 6.835], [0.674, 5.82, 9.893], [9.553, 1.358, 5.579], [7.83, 7.918, 7.189]], "Sr": [[1.178, 0.133, 3.421]], "Y": [[3.115, 8.788, 1.059], [10.326, 3.626, 2.633], [3.322, 2.437, 2.338], [5.341, 3.932, 0.003], [8.592, 4.532, 6.111], [3.794, 0.872, 8.737], [0.905, 3.336, 8.072], [5.536, 5.395, 6.862]]}}, "run_times": ["a learned potential's quench at 7 K/ps in LAMMPS, 4 melts to a run, 4 runs (399 to 401 atoms): 4,048 to 4,211 s each on 4 vCPUs (AMD EPYC).", "a learned potential's quench of 6 small cells in LAMMPS (82 atoms): 194 s on 4 vCPUs (AMD EPYC).", "r²SCAN relaxation, 6 runs (79 to 82 atoms): 34 to 82 s each on 16 vCPUs (Intel Xeon).", "r²SCAN single point, 6 runs (79 to 82 atoms): 6 to 18 s each on 16 vCPUs (AMD EPYC, Intel Xeon).", "HSE06 single point, 6 runs (79 to 82 atoms): 15 to 42 s each on 16 vCPUs (AMD EPYC, Intel Xeon)."]}